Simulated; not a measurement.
{"reaction": "Hf(MeCp)2(CH3)2 + SiF(OH)(OSiH3)2 → Hf(OSiF(OSiH3)2)(MeCp)2(CH3) + CH4", "site": "SiF(OH)(OSiH3)2 stands for a silanol beside a fluoride. The surface is silica.", "what": "Exchange. It breaks Hf–C and H–O, and makes Hf–O and H–C.", "abbreviations": {"MeCp": "methylcyclopentadienyl, C6H7"}, "about": "In area-selective deposition, unwanted growth often starts at a few sites or flaws of the surface that should stay bare. This is one first reaction at such a site, of a precursor, a fragment of one, an inhibitor, a co-reactant or a by-product. The second reactant is a small molecule that stands for one site of a surface, and its other groups only cap the bonds that would go on into the solid. It's free in the gas, so it lacks the solid's stiffness, crowding and neighbouring sites, and a cap that bends round and binds can set a value or a trend. Each molecule is taken as a monomer, though some dimerise, as many of Al's do. The entropies and rates are those of two free molecules, so they don't give a chance of sticking to a surface. The reaction was listed by rule, so the same pair may react faster in another way, and its molecules may never have been made. A complex may be held by a cap, and needn't be the lowest. Formulas show which atoms were joined at the start, and no multiple bonds.", "method": {"program": "PySCF 2.15.1, in Gaussian basis sets with density fitting. Elements beyond Kr have scalar-relativistic core potentials, and lighter ones no relativity.", "search": "The learned potential OrbMol-v2 searched each molecule's shapes, conformers and spins. It sought the path from random guesses with the bonds half made, and by drawing the free molecules together, and followed each saddle down on both sides. Isomers of one complex are taken to interconvert freely.", "structures": "The lowest few forms of each molecule and the lowest path's saddles were relaxed in ωB97X-D3(BJ), in def2-TZVP with def2-SVP on C and H. So were that path's intermediates, and the reactants' complex and the deepest one where the potential binds them by over 34 kJ/mol, in one whole spin. That functional also gave the harmonic vibrations (by finite differences), the dipoles, the Mayer bond orders and the Hirshfeld charges, whose free atoms are spherical, spin-restricted Hartree–Fock ones.", "energies": "Single points on those structures in def2-TZVPD, with no counterpoise correction. ωB97M-V is the main method, and each molecule has the spin that is lowest in it. Open shells are unrestricted, and so is a singlet saddle, pair's complex or molecule with a partly filled d shell, where ωB97X-D3(BJ) finds that lower. Those states were tested for stability only in that functional, from which the others start. The d⁰ molecules of Cr, Ru and Os were tested too, unless a doubt says otherwise, but are taken as open shells only where all four functionals prefer that by 8 kJ/mol or more, since exact exchange favours it. Other singlet molecules are restricted and untested. r²SCAN has no exact exchange, and usually puts barriers too low. Spin–orbit coupling is left out, but for the levels of free O, OH and halogen atoms, which are from separate first-order PBE0 runs in our DFT code.", "thermal_terms": "Ideal gases at 1 bar, of rigid rotors with unscaled harmonic vibrations, each in one conformer. The entropy of modes under about 100 cm⁻¹ is damped by Grimme's formula. All the methods share these terms.", "rates": "Transition-state theory from the free reactants over each saddle, with Eckart's tunnelling. That is in series with their meeting, as hard spheres 5 Å across, and with the products' parting, by detailed balance with such a meeting (or for a single product, with its falling apart at kT/h). They're forward rates, in the limit of high pressure, with any complex in a steady state. An error of 10 kJ/mol changes one eightfold at 300 °C. The shared entropies' error can be tenfold too, and isn't in the spread."}, "known_errors": ["Against measurements on small molecules, ωB97M-V missed three of our five marks. Its reaction enthalpies are off by 7 kJ/mol on average (8%) in 27 cases with no transition metal, which passed, and by 20 (24%) in 14 with one, which missed. Its 16 rates of abstraction are off threefold on average, which passed. Its 12 other rates are off twentyfold, and their changes between like cases by 106%, which missed. The worst are its only two of transition metals: Ti(NMe2)4 with NH3 is ten million times too slow, for no known reason, and Fe(CO)4 with H2, which changes spin, 20,000 times too fast. Its 20 activation energies are off by 7 kJ/mol (42%), which missed. In that order CCSD(T), which lacks that Ti case, is off by 6%, 16%, elevenfold, eightfold and 21%. Four more cases have no calculated rate. Nearly all the rates are of silanes and germanes, and none is of Mo, W, Ru, Rh or Ir, nor of an exchange between centres, a silylation, an addition to an oxo or a transfer of O.", "In 47 random cases with a rate, most of them small, a separate search from other random starts gave one over ten times higher in 1 (2%), by 300,000 times, and over ten times lower in 2.", "DFT refines only the potential's lowest saddle for a stage, unless that fails. ", "No site's model was checked against a measurement on a surface. So a small difference between two sites may be chance."], "molecules": {"Hf(MeCp)2(CH3)2": {"spin": "singlet", "reacting_bonds": ["Hf–C 2.26 Å, order 1.08"], "charges_e": ["Hf +0.53"], "dipole_D": 1.94, "symmetry_number": 2}, "SiF(OH)(OSiH3)2": {"spin": "singlet", "reacting_bonds": ["H–O 0.96 Å, order 0.93"], "dipole_D": 1.27, "symmetry_number": 1}, "Hf(OSiF(OSiH3)2)(MeCp)2(CH3)": {"spin": "singlet", "reacting_bonds": ["Hf–O 1.99 Å, order 0.84"], "charges_e": ["Hf +0.58"], "dipole_D": 3.32, "symmetry_number": 1}, "CH4": {"spin": "singlet", "reacting_bonds": ["H–C 1.10 Å, order 1.00"], "dipole_D": 0.0, "symmetry_number": 12}}, "reaction_enthalpy_at_298_K_kJ_mol": {"ωB97M-V": -217.0, "PW6B95-D3(BJ)": -224.6, "PBE0-D3(BJ)": -213.8, "r²SCAN-D4": -218.8, "range": "10.8 kJ/mol, 5% of their mean size", "signs": "agree"}, "of_which_zero_point_kJ_mol": 3.1, "reaction_entropy_at_298_K_J_mol_K": -74.6, "ωB97M-V_reaction_free_energy_at_1_bar_kJ_mol": {"100 °C": -188.4, "200 °C": -179.7, "300 °C": -170.7, "400 °C": -161.4}, "paths": [{"whole_spin": "singlet", "tries": 224, "path": "The lowest found. A lower one may exist.", "stages": [{"saddle_between": "the reactants' complex and the products' complex, by descents on the potential, whose saddle is like this one", "imaginary_mode_cm-1": "313i", "enthalpy_over_the_free_reactants_at_298_K_kJ_mol": {"ωB97M-V": 1.1, "PW6B95-D3(BJ)": -9.6, "PBE0-D3(BJ)": -2.6, "r²SCAN-D4": -1.5, "range": "10.7 kJ/mol, of values near zero", "signs": "too near zero to tell"}, "of_which_zero_point_kJ_mol": 5.7, "entropy_at_298_K_J_mol_K": -232.0, "parting": ["Hf–C 2.49 Å, order 0.77", "H–O 1.04 Å, order 0.60"], "forming": ["Hf–O 2.35 Å, order 0.33", "H–C 1.60 Å, order 0.24"], "other_bonds_between_the_two": ["Hf–H 2.29 Å, order 0.14"], "charge_on_the_first_reactants_atoms_e": 0.05, "structure_Å": "Hf 0.00 0.00 0.00; C -2.30 -0.96 -0.01; H -2.77 0.00 -0.29; H -2.51 -1.67 -0.82; H -2.88 -1.30 0.87; C 2.08 -0.77 0.62; H 2.27 -1.78 0.21; H 2.93 -0.14 0.29; H 2.16 -0.85 1.71; C 0.10 0.04 3.60; H -0.72 -0.67 3.71; H 1.04 -0.53 3.53; H 0.15 0.65 4.51; C -0.10 0.91 2.39; C 0.90 1.64 1.70; H 1.97 1.63 1.93; C 0.29 2.37 0.66; H 0.79 3.04 -0.04; C -1.11 2.10 0.69; H -1.86 2.50 0.02; C -1.34 1.21 1.77; H -2.30 0.80 2.07; C 2.60 1.51 -1.96; H 2.54 2.34 -1.25; H 3.43 0.86 -1.65; H 2.86 1.93 -2.95; C 1.32 0.73 -2.05; C 1.19 -0.68 -2.14; H 2.02 -1.38 -2.07; C -0.17 -1.01 -2.29; H -0.59 -2.01 -2.37; C -0.91 0.21 -2.33; H -1.98 0.30 -2.45; C 0.01 1.27 -2.19; H -0.25 2.33 -2.20; O -0.25 -2.00 1.22; H -1.20 -1.76 0.84; Si 0.30 -3.42 1.76; F -0.94 -4.18 2.40; O 1.41 -3.23 2.90; Si 3.04 -3.26 3.10; H 3.73 -3.51 1.82; H 3.47 -1.96 3.67; H 3.37 -4.34 4.06; O 0.89 -4.33 0.56; Si 0.58 -4.65 -1.02; H 1.51 -3.87 -1.87; H -0.82 -4.28 -1.35; H 0.78 -6.10 -1.25"}], "lowest_complexes_found": [{"what": "the reactants' complex", "enthalpy_over_the_free_reactants_at_298_K_kJ_mol": {"ωB97M-V": -29.9, "PW6B95-D3(BJ)": -34.7, "PBE0-D3(BJ)": -31.4, "r²SCAN-D4": -27.1, "range": "7.6 kJ/mol, 25% of their mean size", "signs": "agree"}, "entropy_at_298_K_J_mol_K": -206.0, "parting": ["Hf–C 2.28 Å, order 0.98", "H–O 0.97 Å, order 0.86"], "forming": ["Hf–O 3.96 Å, order 0.02", "H–C 2.11 Å, order 0.11"], "charge_on_the_first_reactants_atoms_e": 0.07}]}], "rates": {"°C": [100, 200, 300, 400], "log10_rate_constant_cm3_per_molecule_and_s": {"ωB97M-V": [-18.7, -18.6, -18.5, -18.4], "PW6B95-D3(BJ)": [-17.3, -17.4, -17.5, -17.6], "PBE0-D3(BJ)": [-18.2, -18.2, -18.2, -18.1], "r²SCAN-D4": [-18.4, -18.3, -18.3, -18.2], "range": [1.4, 1.2, 1.0, 0.8]}, "ωB97M-V_log10_chance_per_collision": [-9.1, -9.0, -8.9, -8.9], "ωB97M-V_limited_at_300_°C_by": "a saddle", "ωB97M-V_tunnelling_factor_at_the_highest_saddle": [1.1, 1.0, 1.0, 1.0]}, "doubts": ["Some of these results are doubtful; see the notes after them."], "notes_on_the_results": {"doubts": ["Its highest saddle lies below the free reactants in electronic energy, where transition-state theory overstates the rate. No barrier was sought on the way into the complex before it."]}, "run_times": ["search over shapes, conformers and spins, with the learned potential OrbMol-v2, 2 runs (35 to 44 atoms): 327 to 681 s each on 16 vCPUs (AMD EPYC).", "ωB97X-D3(BJ) relaxations and vibrations, and single points in four functionals, in PySCF (35 atoms): 4,568 s on 16 vCPUs (AMD EPYC).", "search over shapes, conformers and spins, with the learned potential OrbMol-v2, 2 runs (5 to 14 atoms): 9 to 97 s each on 4 vCPUs (AMD EPYC, Intel Xeon).", "ωB97X-D3(BJ) relaxations and vibrations, and single points in four functionals, in PySCF (14 atoms): 922 s on 8 vCPUs (AMD EPYC).", "ωB97X-D3(BJ) relaxations and vibrations, and single points in four functionals, in PySCF (44 atoms): 13,307 s on 32 vCPUs (AMD EPYC).", "ωB97X-D3(BJ) relaxations and vibrations, and single points in four functionals, in PySCF (5 atoms): 15 s on 4 vCPUs (AMD EPYC).", "search for a reaction's path, with the learned potential OrbMol-v2 (49 atoms): 4,754 s on 16 vCPUs (AMD EPYC).", "ωB97X-D3(BJ) saddle search and vibrations, and single points in four functionals, in PySCF (49 atoms): 26,606 s on 32 vCPUs (AMD EPYC).", "ωB97X-D3(BJ) relaxation of a complex, its vibrations, and single points in four functionals, in PySCF (49 atoms): 34,138 s on 32 vCPUs (Intel Xeon).", "search for a reaction's path, with the learned potential OrbMol-v2 (49 atoms): 2,742 s on 32 vCPUs (AMD EPYC)."]}